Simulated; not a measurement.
{"property": "cleavage with guests", "host": "CoSi2", "host_structure": "fluorite-type", "plane": "(1 1 1)", "guest": "Ru on Co sites", "coverage": "2.05 per nm², which is 1 in 4 of the plane's own cells", "series": ["The cleavage of fluorite-type CoSi2 on (1 1 1), with guests on Co sites, 1 in 4 cells", "The cleavage of fluorite-type CoSi2 on (1 1 1), with Ru on Co sites"], "definition": "The guests lie in an ordered sheet at the cut. The work of separation is the energy to part the crystal at a cut, per unit area, and so is the sum of the two new faces' energies. The rigid one moves the two sides apart with no atom relaxed, and the traction is its slope with the opening. The relaxed work's change for each guest is the guest's energy on the new face less that in the crystal, which is the segregation energy in Rice and Wang's theory of embrittlement. A negative one weakens the crystal. The number of guests is fixed, as in a fast fracture, and every cell is neutral. The relaxed work takes them from their lowest form in the crystal to their lowest on a face, and the rigid one parts the crystal as it has relaxed around them. The rigid values are those of one cut. The cut one layer further along, or one that leaves the guests on the other half, can be weaker. Other defects of the same atoms in the crystal, such as an interstitial guest beside a vacancy, weren't searched, and may be lower. The z axis is the plane's normal, so a slab's upper face is (1 1 1).", "method": "r²SCAN in VASP 6.6.1 (a patched build), on 48 sites that are 12.3 Å thick, in a cell of 7.51 × 7.51 Å at 60°, with about 12.5 Å of vacuum once they're apart. The learned potential PET-MAD ranked the plane's cuts, of which r²SCAN's lowest was taken, and searched the clean faces for a reconstruction in this cell. It then relaxed the guest from the faces' outermost Co sites, and from each sort of Co site in the crystal, in 22 relaxations. r²SCAN relaxed the lowest forms, and every value and structure here is DFT's. In the crystal the plane's lattice and the cell's lean were held, and its height relaxed on the coarser mesh, so the traction at no opening isn't quite zero. Moments were tried with the guest in the crystal and on a face. In the guest's relaxations, the host's own atoms were given moments only on a face whose clean form has some. Proposed forms in which a layer peels off were left out, since in a metastable crystal they begin another phase. So were clean faces on which the search's heat or hard shakes had put an atom on another element's site, or sunk one metal below another, which takes diffusion. The slab's middle, with 16 of its atoms, was held as in the crystal. The rest was relaxed on 12 k-points, and the energy is on 36 k-points, with Methfessel–Paxton smearing of 0.2 eV and, where its faces differ, a dipole correction. A relaxation had that only if the slab has a gap and its two vacuum levels differ by over 1 eV. The closed cell has the same points in the plane, and its cut was opened by lengthening its third vector, with fewer points along that as it opens, which can move the curve's tail by up to 3% of the work. All values are from plane waves to 600 eV and the PAW datasets Co_sv_GW, Si and Ru_sv_GW. Stresses were corrected for the basis's Pulay stress. Moments, parallel on each face, were tried on any d elements among the atoms that lose bonds. A magnetic state is given if it's over 4 meV lower, so where moments are just setting in, a traction can be too high by a few per cent of the peak. PBEsol, RPBE and r²SCAN+rVV10 repeated the key energies, and the traction at r²SCAN's peak, as single points on its structures, strained to their own lattices, but for r²SCAN+rVV10, which is on r²SCAN's. The other functionals had the starting moments of r²SCAN's magnetic states, and tried no others. Bader's charges are from critic2. Neighbours are listed out to 2.81 Å, or to 1.22 times the nearest one's distance if that is more, and gaps are those on the k-mesh. There is no spin–orbit coupling, zero-point motion or temperature.", "known_errors": "Values of this sort haven't been checked against measurements. In a few tests, a finer k-mesh, a thicker slab or single points in a second code, our DFT code, moved a guest's change in the relaxed work by about 0.01 eV, or under 1% of its cell's work. A harder search of 9 random cases moved none by over 0.01 eV. Those forms are included, but a face, or a guest on a site, may have a lower one too. The changes in the rigid work and the traction depend far more on the guest's form, and on how it lies to the cut: with N in AlN, two equally low forms give the first as 0.0 and −1.0 eV. ", "change_in_the_relaxed_work_eV_per_guest": {"r2SCAN": -0.47, "PBEsol": -0.4, "RPBE": -0.37, "r2SCAN+rVV10": -0.45}, "agreement_on_that_change": "The methods agree on the sign. They span 0.1 eV, or 24% of their mean size.", "change_in_the_relaxed_work_percent": {"r2SCAN": -4.6, "PBEsol": -3.8, "RPBE": -4.5, "r2SCAN+rVV10": -3.9}, "change_in_the_rigid_work_eV_per_guest": {"r2SCAN": -0.4, "PBEsol": -0.36, "RPBE": -0.32, "r2SCAN+rVV10": -0.39}, "change_in_the_peak_traction_percent": {"r2SCAN": -4.0, "PBEsol": -3.9, "RPBE": -3.5, "r2SCAN+rVV10": -4.3}, "agreement_on_the_traction's_change": "The methods agree on the sign. They span 0.8 percentage points, or 20% of their mean size.", "relaxed_work_of_separation_J_per_m2": {"with_guests": {"r2SCAN": 3.2, "PBEsol": 3.29, "RPBE": 2.51, "r2SCAN+rVV10": 3.69}, "clean": {"r2SCAN": 3.36, "PBEsol": 3.42, "RPBE": 2.63, "r2SCAN+rVV10": 3.84}}, "peak_traction_GPa": {"with_guests": {"r2SCAN": 29.5, "PBEsol": 28.0, "RPBE": 24.3, "r2SCAN+rVV10": 30.5}, "clean": {"r2SCAN": 30.7, "PBEsol": 29.2, "RPBE": 25.2, "r2SCAN+rVV10": 31.8}}, "cut": {"bonds_broken_in_the_cell": "8 Co–Si of 2.30 Å, 12 Si–Si of 2.66 Å", "outermost_atoms": "4 Si on both faces", "gap_between_its_atomic_planes_ang": 1.53}, "perfect_crystal_r2SCAN": {"space_group": "Fm-3m (225)", "conventional_cell_to_which_the_indices_refer": {"a_ang": 5.313}, "atoms": [{"element": "Si", "neighbours_ang": "4 Co at 2.300, 6 Si at 2.656", "bader_charge_e": 0.61}, {"element": "Co", "neighbours_ang": "8 Si at 2.300", "bader_charge_e": -1.22}]}, "guest_in_the_crystal_r2SCAN": {"distance_from_the_cut's_middle_ang": 1.57, "neighbours_ang": "6 Si at 2.399, 2 Si at 2.420", "bader_charge_e": -1.73, "expansion_along_the_normal_ang": 0.06, "starts_on_the_coarser_mesh": [{"start": "one of the search's", "ended": "as the one given"}], "structure": {"cell_ang": [[7.513, 0.0, 0.0], [3.757, 6.507, 0.0], [-3.757, -2.169, 12.332]], "atoms_ang": ["Si 0.000 0.000 0.878", "Co 1.888 1.090 1.565", "Si -1.883 -1.087 2.323", "Si 1.878 1.084 3.867", "Co 3.757 2.169 4.624", "Si 0.000 0.000 5.393", "Si 3.757 2.169 6.920", "Co 5.626 3.248 7.684", "Si 1.874 1.082 8.462", "Si 5.559 3.210 9.975", "Si 3.757 2.169 11.572", "Si 1.874 3.256 0.786", "Co 3.757 4.327 1.565", "Si 0.000 2.174 2.323", "Si 3.757 4.339 3.867", "Co 5.635 5.422 4.624", "Si 1.878 3.254 5.382", "Si 5.631 5.425 6.926", "Co 7.513 6.517 7.684", "Si 3.757 4.343 8.462", "Si 7.513 6.594 9.975", "Co 9.392 7.591 10.790", "Si 5.559 5.466 11.606", "Si 3.757 -0.005 0.786", "Co 5.626 1.090 1.565", "Si 1.883 -1.087 2.323", "Si 5.636 1.084 3.867", "Co 7.513 2.169 4.624", "Si 3.757 -0.001 5.382", "Si 7.513 2.164 6.926", "Co 9.401 3.248 7.684", "Si 5.640 1.082 8.462", "Si 9.468 3.210 9.975", "Co 11.270 4.338 10.790", "Si 7.513 2.081 11.606", "Si 5.640 3.256 0.786", "Co 7.513 4.338 1.545", "Si 3.757 2.169 2.329", "Si 7.513 4.338 3.855", "Co 9.392 5.422 4.624", "Si 5.636 3.254 5.382", "Si 9.396 5.425 6.926", "Co 11.270 6.507 7.704", "Si 7.513 4.338 8.370", "Si 11.270 6.507 10.009", "Co 13.148 7.591 10.790", "Si 9.468 5.466 11.606", "Ru 7.513 4.338 10.790"]}}, "guest_on_a_face_r2SCAN": {"face": "upper", "height_over_the_host's_outermost_atom_ang": -0.48, "neighbours_ang": "3 Si at 2.357, 3 Si at 2.420, 1 Si at 2.473", "bader_charge_e": -1.47, "work_function_eV": {"upper_face": 5.11, "lower_face": 5.18}, "starts_on_the_coarser_mesh": [{"start": "one of the search's", "ended": "as the one given"}], "structure": {"cell_ang": [[7.513, 0.0, 0.0], [3.757, 6.507, 0.0], [0.0, 0.0, 23.2]], "atoms_ang": ["Si 0.000 -0.001 6.380", "Co 1.879 1.084 7.035", "Si -1.878 -1.085 7.786", "Si 1.880 1.085 9.329", "Co 3.757 2.168 10.084", "Si 0.000 -0.001 10.851", "Si 3.757 2.168 12.385", "Co 5.635 3.253 13.151", "Si 1.878 1.083 13.893", "Si 5.600 3.232 15.433", "Si 3.757 2.168 16.842", "Si 1.876 3.254 6.394", "Co 3.757 4.337 7.035", "Si 0.000 2.168 7.786", "Si 3.757 4.336 9.329", "Co 5.635 5.422 10.084", "Si 1.879 3.253 10.851", "Si 5.635 5.422 12.385", "Co 7.514 6.506 13.151", "Si 3.757 4.338 13.893", "Si 7.514 6.547 15.433", "Co 9.384 7.595 16.192", "Si 5.516 5.491 16.904", "Si 3.757 -0.004 6.394", "Co 5.635 1.084 7.035", "Si 1.878 -1.085 7.786", "Si 5.634 1.085 9.329", "Co 7.514 2.168 10.084", "Si 3.757 -0.001 10.851", "Si 7.514 2.168 12.385", "Co 9.392 3.253 13.151", "Si 5.636 1.083 13.893", "Si 9.428 3.232 15.433", "Co 11.270 4.328 16.192", "Si 7.514 2.030 16.904", "Si 5.638 3.254 6.394", "Co 7.514 4.337 7.037", "Si 3.757 2.168 7.786", "Si 7.514 4.337 9.329", "Co 9.392 5.422 10.084", "Si 5.635 3.253 10.851", "Si 9.392 5.422 12.385", "Co 11.270 6.506 13.151", "Si 7.514 4.337 13.948", "Si 11.270 6.506 15.431", "Co 13.156 7.595 16.192", "Si 9.512 5.491 16.904", "Ru 7.514 4.337 16.421"]}}, "clean_slab_r2SCAN": {"work_function_eV": 5.18, "largest_move_from_the_crystal's_sites_ang": 0.13}, "rigid_opening_with_guests_r2SCAN": {"columns": ["opening_ang", "energy_J_per_m2", "traction_GPa"], "rows": ["0 | 0.0 | 0.17", "0.25 | 0.4 | 26.5", "0.41 | 0.855 | 29.5", "0.45 | 0.971 | 29.4", "0.65 | 1.533 | 26.5", "0.9 | 2.118 | 20.5", "1.4 | 2.835 | 8.68", "2.2 | 3.172 | 2.16", "apart | 3.352 | –"]}, "rigid_opening_clean_r2SCAN": {"columns": ["opening_ang", "energy_J_per_m2", "traction_GPa"], "rows": ["0 | 0.0 | 0.26", "0.25 | 0.413 | 27.4", "0.45 | 1.008 | 30.7", "0.65 | 1.592 | 27.8", "0.9 | 2.206 | 21.7", "1.4 | 2.965 | 8.74", "2.2 | 3.303 | 2.13", "apart | 3.483 | –"]}, "run_times": ["r²SCAN relaxation of the crystal, in VASP (3 atoms): 308 s on 16 vCPUs (AMD EPYC).", "a search of cuts and their faces on the learned potential PET-MAD (12 atoms): 137 s on 16 vCPUs (AMD EPYC).", "r²SCAN relaxation of a slab, in VASP (12 atoms): 351 s on 16 vCPUs (AMD EPYC).", "r²SCAN trial of moments, in VASP (12 atoms): 298 s on 16 vCPUs (AMD EPYC).", "r²SCAN relaxation of a slab, from a shake, in VASP (12 atoms): 1,042 s on 16 vCPUs (AMD EPYC).", "a search of faces in a wider cell on the learned potential PET-MAD (48 atoms): 254 s on 16 vCPUs (Intel Xeon).", "r²SCAN relaxation of a slab, in VASP, 2 runs (48 atoms): 538 to 3,613 s each on 32 vCPUs (AMD EPYC, Intel Xeon).", "r²SCAN trial of moments, in VASP, 3 runs (48 atoms): 1,059 to 1,946 s each on 32 vCPUs (AMD EPYC, Intel Xeon).", "r²SCAN relaxation of a slab, from a shake, in VASP (48 atoms): 2,928 s on 32 vCPUs (AMD EPYC).", "a search of a guest's sites on the learned potential PET-MAD (48 atoms): 141 s on 16 vCPUs (Intel Xeon).", "r²SCAN single point of the closed cell, in VASP, 3 runs (48 atoms): 535 to 961 s each on 32 vCPUs (AMD EPYC, Intel Xeon).", "r²SCAN single point of a slab, in VASP, 4 runs (48 atoms): 1,134 to 3,429 s each on 32 vCPUs (AMD EPYC).", "r²SCAN single point of a partly opened cut, in VASP, 13 runs (48 atoms): 600 to 1,387 s each on 32 vCPUs (AMD EPYC, Intel Xeon).", "PBEsol relaxation of the crystal, in VASP (3 atoms): 21 s on 16 vCPUs (AMD EPYC).", "PBEsol single point of the closed cell, in VASP, 2 runs (48 atoms): 426 to 594 s each on 32 vCPUs (AMD EPYC).", "PBEsol single point of a slab, in VASP, 4 runs (48 atoms): 687 to 1,212 s each on 32 vCPUs (AMD EPYC, Intel Xeon).", "PBEsol single point of a partly opened cut, in VASP, 2 runs (48 atoms): 433 to 582 s each on 32 vCPUs (AMD EPYC).", "RPBE relaxation of the crystal, in VASP (3 atoms): 29 s on 16 vCPUs (AMD EPYC).", "RPBE single point of the closed cell, in VASP, 2 runs (48 atoms): 679 to 742 s each on 32 vCPUs (AMD EPYC).", "RPBE single point of a slab, in VASP, 4 runs (48 atoms): 578 to 902 s each on 32 vCPUs (AMD EPYC).", "RPBE single point of a partly opened cut, in VASP, 2 runs (48 atoms): 501 to 889 s each on 32 vCPUs (AMD EPYC).", "r²SCAN+rVV10 single point of the closed cell, in VASP, 2 runs (48 atoms): 880 to 1,139 s each on 32 vCPUs (AMD EPYC, Intel Xeon).", "r²SCAN+rVV10 single point of a slab, in VASP, 4 runs (48 atoms): 1,323 to 1,460 s each on 32 vCPUs (AMD EPYC, Intel Xeon).", "r²SCAN+rVV10 single point of a partly opened cut, in VASP, 2 runs (48 atoms): 961 to 1,111 s each on 32 vCPUs (AMD EPYC, Intel Xeon).", "r²SCAN relaxation of the crystal with its guest, in VASP (48 atoms): 1,636 s on 32 vCPUs (AMD EPYC)."]}